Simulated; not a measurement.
{"series": "Ordered monolayers: R = 11-hydroxyundecyl; bare monoclinic ZrO₂(-111); 2.25 molecules per nm²", "what_changes": "the head", "about": "These values are gathered from the members' own records, and the series may have further members that aren't given here. A pair of members is compared in the methods that have both. The methods disagree on it if two put it in opposite orders, each by more than any stated margin, and it's otherwise too close to tell if one is within that margin. Signs are counted likewise. A percentage is null where the mean size is within the margin. Agreement between methods doesn't show that they're right.", "quantities": [{"quantity": "the energy of the equation, per molecule, in eV", "methods_and_checks": ["Plane-wave PAW DFT in VASP 6.6.1, at 0 K with no vibrations. rev-vdW-DF2 relaxed the structures, and r²SCAN+rVV10, optB88-vdW and BEEF-vdW are single points on those. These calculations missed our marks against measured monolayers, as their changes of work function are off by 69 to 87%, mostly too negative, and their energies are unchecked. A second, harder search of 55 random layers found a packing over 0.1 eV lower for 3 of them, by up to 0.3 eV (16%). It moved their changes of work function, which depend strongly on the packing, by about 0.14 eV (12%) on average, and by up to 1.6 eV."], "members": [{"member": "R–COOH → RCOO* + H*", "rev-vdW-DF2": -3.14, "r²SCAN+rVV10": -3.42, "optB88-vdW": -3.63, "BEEF-vdW": -2.55}, {"member": "R–PO(OH)₂ → RPO₃H* + H*", "note": "Protons moved as it relaxed. In each cell the molecules have given 2 to the face, where by the equation they give 1. The values are of the relaxed structure.", "rev-vdW-DF2": -4.13, "r²SCAN+rVV10": -4.57, "optB88-vdW": -4.6, "BEEF-vdW": -3.43}, {"member": "R–SH → RS* + H*", "rev-vdW-DF2": -2.35, "r²SCAN+rVV10": -2.58, "optB88-vdW": -2.77, "BEEF-vdW": -1.75}], "agreement": {"margin": 0.1, "all methods": {"on_each_member's_sign": {"agree": 3, "disagree": 0}, "on_each_pair's_order": {"agree": 3, "disagree": 0}}, "r²SCAN+rVV10 against rev-vdW-DF2": {"on_each_member's_sign": {"agree": 3, "disagree": 0}, "on_each_pair's_order": {"agree": 3, "disagree": 0}, "mean_difference": -0.317, "mean_absolute_difference_as_percent_of_the_mean_size": 9.9, "mean_absolute_difference_in_changes_between_members_as_percent_of_their_mean_size": 11.8}, "optB88-vdW against rev-vdW-DF2": {"on_each_member's_sign": {"agree": 3, "disagree": 0}, "on_each_pair's_order": {"agree": 3, "disagree": 0}, "mean_difference": -0.46, "mean_absolute_difference_as_percent_of_the_mean_size": 14.3, "mean_absolute_difference_in_changes_between_members_as_percent_of_their_mean_size": 3.9}, "BEEF-vdW against rev-vdW-DF2": {"on_each_member's_sign": {"agree": 3, "disagree": 0}, "on_each_pair's_order": {"agree": 3, "disagree": 0}, "mean_difference": 0.63, "mean_absolute_difference_as_percent_of_the_mean_size": 19.6, "mean_absolute_difference_in_changes_between_members_as_percent_of_their_mean_size": 6.2}}}, {"quantity": "the change of work function, in eV", "methods_and_checks": ["Plane-wave PAW DFT in VASP 6.6.1, at 0 K with no vibrations. rev-vdW-DF2 relaxed the structures, and r²SCAN+rVV10, optB88-vdW and BEEF-vdW are single points on those. These calculations missed our marks against measured monolayers, as their changes of work function are off by 69 to 87%, mostly too negative, and their energies are unchecked. A second, harder search of 55 random layers found a packing over 0.1 eV lower for 3 of them, by up to 0.3 eV (16%). It moved their changes of work function, which depend strongly on the packing, by about 0.14 eV (12%) on average, and by up to 1.6 eV."], "members": [{"member": "R–COOH → RCOO* + H*", "rev-vdW-DF2": -1.99, "r²SCAN+rVV10": -1.99, "optB88-vdW": -1.99, "BEEF-vdW": -1.91}, {"member": "R–PO(OH)₂ → RPO₃H* + H*", "note": "Protons moved as it relaxed. In each cell the molecules have given 2 to the face, where by the equation they give 1. The values are of the relaxed structure.", "rev-vdW-DF2": -0.4, "r²SCAN+rVV10": -0.33, "optB88-vdW": -0.39, "BEEF-vdW": -0.3}, {"member": "R–SH → RS* + H*", "rev-vdW-DF2": -1.26, "r²SCAN+rVV10": -1.22, "optB88-vdW": -1.25, "BEEF-vdW": -1.18}], "agreement": {"margin": 0.3, "all methods": {"on_each_member's_sign": {"agree": 2, "disagree": 0, "too_close_to_tell": 1}, "on_each_pair's_order": {"agree": 3, "disagree": 0}}, "r²SCAN+rVV10 against rev-vdW-DF2": {"on_each_member's_sign": {"agree": 3, "disagree": 0}, "on_each_pair's_order": {"agree": 3, "disagree": 0}, "mean_difference": 0.0367, "mean_absolute_difference_as_percent_of_the_mean_size": 3.0, "mean_absolute_difference_in_changes_between_members_as_percent_of_their_mean_size": 4.4}, "optB88-vdW against rev-vdW-DF2": {"on_each_member's_sign": {"agree": 3, "disagree": 0}, "on_each_pair's_order": {"agree": 3, "disagree": 0}, "mean_difference": 0.00667, "mean_absolute_difference_as_percent_of_the_mean_size": 0.5, "mean_absolute_difference_in_changes_between_members_as_percent_of_their_mean_size": 0.6}, "BEEF-vdW against rev-vdW-DF2": {"on_each_member's_sign": {"agree": 2, "disagree": 0, "too_close_to_tell": 1}, "on_each_pair's_order": {"agree": 3, "disagree": 0}, "mean_difference": 0.0867, "mean_absolute_difference_as_percent_of_the_mean_size": 7.1, "mean_absolute_difference_in_changes_between_members_as_percent_of_their_mean_size": 1.3}}}]}